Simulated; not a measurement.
{"property": "nucleation of a metal on a surface: a small cluster, flat against heaped", "metal": "Mn", "atoms": 5, "substrate": "Cu(100)", "series": ["Mn clusters on Cu(100), by the number of atoms", "Clusters of 5 atoms on Cu(100), by the metal", "Clusters of 5 Mn atoms, by the substrate"], "slab": "The slab was cut from the bulk crystal, and its lowest 32 atoms are held. Its cell has 80 atoms.", "method": "Plane-wave PAW DFT, with a dipole correction, a 3×3 k-mesh and 0.15 eV of Gaussian smearing, from which the energies are extrapolated to none. r²SCAN+rVV10 (cutoff 510 eV) chose the structures. RPBE (420 eV) and PBEsol (420 eV) relaxed those again wherever they give a value, with no wider search. Each of these has its own lattice constant. In the DFT code each final energy had a search for lower electronic states with collinear spins, which doesn't try every magnetic order. There is no spin–orbit, zero-point or thermal term, and no vibrations were calculated. The free atom is in each method's lowest state, which needn't be the real atom's.", "search": "The learned potentials PET-MAD-S v1.6.0 and PET-OMat-S v1.0.0 (with D3) relaxed 200 random, grown and altered starts, and any that split or came within 4.3 Å of its periodic image was dropped. r²SCAN+rVV10 at 450 eV on a 2×2 k-mesh shifted off Γ began to relax 10 of their low structures, and went on with 7, of which 3 had the full settings. A potential also chose some of the relaxations' steps, but every structure here ends on DFT's own forces (at most 0.06 eV/Å, or 0.08 in the other relaxed methods).", "definitions": "A cluster is heaped if an atom sits on top of others, or stands over 1.2 Å above one and clearly further from the slab, so an upright one counts. Any other is called flat, and can be tilted, puckered or even three-dimensional. Either may be a saddle. One under which a bond of the slab has parted counts apart, as reacted. Reactions, alloying and defects weren't searched for. But for their difference, the energies are of the lower of flat and heaped, and a positive binding is a gain.", "known_errors": "This method missed our own marks against measurements. In r²SCAN+rVV10, dimers' binding on metals had a median error of 47% (0.09 eV; always guessing the measured median gives 34%), too strong in 6 of 14, with the right sign in 10 of 11 changes over 0.1 eV. Lone atoms' binding, nearly all on metals, had a median error of 26% (0.53 eV; always guessing the measured median gives 15%), too strong in 21 of 26, with the right sign in 48 of 62 changes over 0.1 eV. Whether the flat cluster of six is the lower gave the observed wetting in 50 of 59 pairs, and wrongly said 'wets' in 9 and 'does not wet' in 0, while guessing that metals alone are wetted gets 50. No nitride, silica or passivated face was among these. A search of twice the effort from another seed, on 25 random pairs of this sort, ended over 0.1 eV lower for 8 of 129 structures and as much higher for 1 (by at most 1.2 eV, or 11% of that one's binding against free atoms). It found 6 forms that the first hadn't, and missed 3. With a denser mesh (and a metal one layer thicker) or a wider sheet, the binding per atom of 12 clusters of four against free atoms moved by at most 0.09 eV (2%). Heaped less flat moved by at most 0.11 eV (10% of its mean size), but for one case whose new search missed the lowest heap, by 2.0 eV.", "energies_eV": {"heaped less flat, for the whole cluster (positive if flat is lower)": {"r²SCAN+rVV10": 0.84, "RPBE": 0.52, "PBEsol": 0.66}, "binding per atom, against lone adatoms": {"r²SCAN+rVV10": 0.28, "RPBE": 0.37, "PBEsol": 0.46}, "binding of the last atom, against a lone adatom": {"r²SCAN+rVV10": 0.39, "RPBE": 0.44, "PBEsol": 0.54}, "binding per atom, against free atoms": {"r²SCAN+rVV10": 3.11, "RPBE": 2.52, "PBEsol": 3.5}, "binding against two clusters, of 3 and 2 atoms": {"r²SCAN+rVV10": 0.53, "RPBE": 0.69, "PBEsol": 0.91}}, "agreement_on_the_sign": {"heaped less flat, for the whole cluster (positive if flat is lower)": "all 3 methods agree", "binding per atom, against lone adatoms": "all 3 methods agree"}, "structures_in_r²SCAN+rVV10": {"surface_cell_ang": [[10.07, 0.0], [0.0, 10.07]], "flat": {"shape": "planar", "raised_atoms": 0, "distances_between_neighbours_ang": [2.65, 2.66, 2.67, 2.71, 2.74], "each_atom's_nearest_in_the_slab_ang": ["Cu 2.53, Cu 2.55, Cu 2.57, Cu 2.66", "Cu 2.51, Cu 2.53, Cu 2.54, Cu 2.61", "Cu 2.51, Cu 2.51, Cu 2.60, Cu 2.67", "Cu 2.51, Cu 2.55, Cu 2.57, Cu 2.58", "Cu 2.46, Cu 2.55, Cu 2.58, Cu 2.70"], "heights_over_the_clean_slab's_highest_atom_but_H_ang": [1.88, 1.85, 1.87, 1.85, 1.86], "largest_move_of_a_slab_atom_but_H_ang": 0.1, "bader_charge_e": 1.88, "atoms'_Hirshfeld_moments_muB": [-4.3, 4.6, 4.5, -4.5, 4.5], "moment_of_the_cell_muB": 4.9, "work_function_eV": 4.0, "binding_within_the_cluster_lifted_off_and_frozen_eV": 4.07, "binding_of_that_frozen_cluster_to_the_slab_eV": 11.47, "distance_to_its_periodic_image_ang": 4.7, "atoms_from_its_middle_ang": ["Mn -1.07 0.46 0.01", "Mn -0.93 3.13 -0.01", "Mn 1.57 0.68 0.01", "Mn 1.57 -2.06 -0.01", "Mn -1.14 -2.20 0.00"], "nearest_slab_atoms_ang": ["Cu -2.29 -3.31 -1.88", "Cu 0.29 4.32 -1.85", "Cu 0.29 1.83 -1.82", "Cu 2.81 1.81 -1.86", "Cu 2.80 -3.27 -1.84", "Cu -2.32 -0.78 -1.80", "Cu -2.25 4.31 -1.83", "Cu 0.26 -3.33 -1.81", "Cu -2.31 1.79 -1.78", "Cu 2.83 -0.72 -1.78", "Cu 0.26 -0.77 -1.81"]}, "heaped": {"shape": "three-dimensional", "raised_atoms": 1, "distances_between_neighbours_ang": [2.68, 2.68, 2.68, 2.68, 2.68, 2.68, 2.81, 2.82], "each_atom's_nearest_in_the_slab_ang": ["Cu 2.48, Cu 2.56, Cu 2.56, Cu 2.69", "Cu 2.55, Cu 2.57, Cu 2.57, Cu 2.59", "Cu 2.55, Cu 2.57, Cu 2.57, Cu 2.59", "Cu 3.82", "Cu 2.48, Cu 2.56, Cu 2.56, Cu 2.69"], "heights_over_the_clean_slab's_highest_atom_but_H_ang": [1.85, 1.87, 1.87, 3.85, 1.85], "largest_move_of_a_slab_atom_but_H_ang": 0.08, "bader_charge_e": 1.56, "atoms'_Hirshfeld_moments_muB": [4.4, -4.3, -4.3, 4.8, 4.4], "moment_of_the_cell_muB": 5.0, "work_function_eV": 3.81, "binding_within_the_cluster_lifted_off_and_frozen_eV": 5.52, "binding_of_that_frozen_cluster_to_the_slab_eV": 9.18, "distance_to_its_periodic_image_ang": 7.4, "atoms_from_its_middle_ang": ["Mn 1.40 1.40 -0.41", "Mn 1.28 -1.28 -0.39", "Mn -1.28 1.28 -0.39", "Mn 0.00 0.00 1.59", "Mn -1.40 -1.40 -0.41"], "nearest_slab_atoms_ang": ["Cu 2.55 2.55 -2.28", "Cu -2.55 -2.55 -2.28", "Cu -2.53 2.52 -2.23", "Cu 2.52 -2.53 -2.23", "Cu 0.00 2.57 -2.21", "Cu -2.57 0.00 -2.21", "Cu 0.00 -2.58 -2.21", "Cu 2.58 0.00 -2.20", "Cu 0.00 0.00 -2.23"]}}, "lone_adatom": {"binding_against_the_free_atom_eV": {"r²SCAN+rVV10": 2.82, "RPBE": 2.15, "PBEsol": 3.04}, "in_r²SCAN+rVV10": {"each_atom's_nearest_in_the_slab_ang": ["Cu 2.52, Cu 2.52, Cu 2.52, Cu 2.52"], "heights_over_the_clean_slab's_highest_atom_but_H_ang": [1.79], "largest_move_of_a_slab_atom_but_H_ang": 0.03, "bader_charge_e": 0.53, "atoms'_Hirshfeld_moments_muB": [4.8], "moment_of_the_cell_muB": 5.1, "work_function_eV": 4.2}}, "free_atom's_unpaired_electrons": {"r²SCAN+rVV10": 5.0, "RPBE": 5.0, "PBEsol": 5.0}, "clean_slab_in_r²SCAN+rVV10": {"work_function_eV": 4.6}, "other_runs": "Those of the lone adatom, the clean slab and the other references are in this pair's record of two atoms, and each smaller cluster's in its own.", "run_times": ["search for a cluster's structures on the learned potential PET-MAD-S v1.6.0 (85 atoms): 449 s on 8 vCPUs (Intel Xeon).", "search for a cluster's structures on the learned potential PET-OMat-S v1.0.0 (85 atoms): 300 s on 8 vCPUs (AMD EPYC).", "r²SCAN+rVV10 points of a first look at a cluster (first steps chosen on PET-MAD-S v1.6.0, corrected to them), in the DFT code, 5 runs (85 atoms): 711 to 1,618 s each on 8 vCPUs (AMD EPYC 9755, Intel Xeon).", "r²SCAN+rVV10 points of a first look at a cluster (first steps chosen on PET-OMat-S v1.0.0, corrected to them), in the DFT code, 5 runs (85 atoms): 425 to 713 s each on 8 vCPUs (AMD EPYC, AMD EPYC 9755, Intel Xeon).", "r²SCAN+rVV10 points that relax a cluster (first steps chosen on PET-MAD-S v1.6.0, corrected to them), in the DFT code, 3 runs (85 atoms): 1,176 to 1,630 s each on 8 vCPUs (AMD EPYC 9755).", "r²SCAN+rVV10 points that relax a cluster (first steps chosen on PET-OMat-S v1.0.0, corrected to them), in the DFT code (85 atoms): 706 s on 8 vCPUs (AMD EPYC 9755).", "r²SCAN+rVV10 points that relax a cluster, with the search for lower states (first steps chosen on PET-MAD-S v1.6.0, corrected to them), in the DFT code (85 atoms): 2,760 s on 16 vCPUs (Intel Xeon 6975P-C).", "r²SCAN+rVV10 points that relax a cluster, with the search for lower states (first steps chosen on PET-OMat-S v1.0.0, corrected to them), in the DFT code, 2 runs (85 atoms): 1,250 to 3,362 s each on 16 vCPUs (AMD EPYC).", "RPBE points that relax a cluster, with the search for lower states (first steps chosen on PET-MAD-S v1.6.0, corrected to them), in the DFT code (85 atoms): 1,384 s on 16 vCPUs (AMD EPYC).", "PBEsol points that relax a cluster, with the search for lower states (first steps chosen on PET-MAD-S v1.6.0, corrected to them), in the DFT code (85 atoms): 1,112 s on 16 vCPUs (AMD EPYC).", "r²SCAN+rVV10 single points of a cluster lifted off its slab, with the search for lower states, in the DFT code, 2 runs (5 atoms): 127 to 778 s each on 8 vCPUs (AMD EPYC, AMD EPYC 9755).", "RPBE points that relax a cluster, with the search for lower states (first steps chosen on PET-OMat-S v1.0.0, corrected to them), in the DFT code (85 atoms): 1,077 s on 16 vCPUs (Intel Xeon).", "PBEsol points that relax a cluster, with the search for lower states (first steps chosen on PET-OMat-S v1.0.0, corrected to them), in the DFT code (85 atoms): 2,046 s on 16 vCPUs (AMD EPYC 9755)."]}